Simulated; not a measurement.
{"material": "P-42₁c Pd₄S(100) on P31c Si₃N₄(10-10)", "family": "metals on semiconductors and insulators", "design": {"substrate": "Si3N4 P31c", "film": "Pd4S", "fit": 1}, "method": "One abrupt interface between two stoichiometric slabs in vacuum, at 0 K, with the film strained to the substrate. Indices are on the axes of each space group's standard setting. Each crystal was relaxed beforehand in r²SCAN+rVV10 in VASP. The learned potential PET-MAD ranked its faces and endings, and with D3 chose the arrangement, and but for magnetic metals and some other magnets set the film's thinning and inner displacements and each slab's far face, which DFT holds as they are. r²SCAN+rVV10 in our DFT code (PAW, 480 eV, dipole correction) relaxed up to 6 Å on each side of the interface, and the same atoms of each slab alone, for up to three pairs of endings. The values are those of the pair with the highest work of separation less the cost of its two cuts, which is the potential's less what the bare slabs gain in DFT. Band edges are those of the unstrained bulk crystals in HSE06, plus any spin–orbit shift from r²SCAN in VASP, lined up by the atoms' potentials in each slab's middle, and followed to the interface along any field there.", "check_against_measurements": {"summary": "The barriers were compared with published measurements on 249 pairs, whatever face was measured and with a pair's two barriers related by its measured gap, and were 0.45 eV off for electrons and 0.53 for holes (root mean square), with the largest misses on wide gaps. Their differences between two substrates under one metal beat predicting none, though for electrons only narrowly without the gaps of over 5 eV, but those between two metals on one substrate didn't: they were 0.44 eV off against 0.38, though 70% of those measured at 0.2 eV or more had the right sign. The works were compared with those of 62 pairs, mostly from liquid drops on ceramics or glass and then raised by 28% (the median by which the solid metals' calculated surface energies exceed their liquids' measured surface tensions), and were 0.76 J/m² too high on average, most of all on nitrides, SiC and diamond, and their differences were worse than predicting none (1.04 against 0.54 J/m²). The dipole is unchecked. Where two metals' barriers were calculated to differ by 0.65 eV or more, the measured difference was typically a third of that, so a ranking of metals is the calculation's, and may not hold in real contacts. The 25 electron barriers that were calculated at 0.6 eV or less, with 1.5 eV or more for holes, were 0.5 eV too low on average. About a fifth of the library was added after this comparison: most of its magnets, ordered alloys and semimetals, every crystal of over 24 atoms, and those with Pr, Nd or a noble gas. Eleven electron barriers with those metals, seven of them Cr's, were then 0.77 eV off, or 0.43 without Cr on BN, which was 2.2 eV too low. Three more were stopped unfinished.", "properties": {"electron barrier": {"bar": "missed, with an error in a change of substrate of 0.63 eV, against a bar of 0.40 and 1.31 for predicting no change", "least_change_taken_as_resolved": "0.65 eV"}, "hole barrier": {"bar": "missed, with an error in a change of substrate of 0.80 eV, against a bar of 0.40 and 1.71 for predicting no change", "least_change_taken_as_resolved": "0.8 eV"}}, "failed": {"a barrier's change between two metals on one substrate": "an error of 0.44 eV, against a bar of 0.40 and 0.38 for predicting no change", "work of separation": "an error in a change of 1.04 J/m², against a bar of 0.45 and 0.54 for predicting no change"}}, "known_limit": "Against measurements of liquid metals on crystals with a gap, this method's works of separation did worse than predicting no change. They are those of ideal, clean faces, and can be many times the measured ones, above all on diamond, SiC and nitrides.", "warnings": ["Only those faces of Si₃N₄ that have small cells were tried, so it may have one of lower energy.", "Nothing tests how far the two crystals would react in time, or whether this interface could be grown. Other faces, endings or oxygen contents can give very different values."], "caution": "Some of these results are doubtful; see the notes after them.", "substrate": {"formula": "Si3N4", "space_group": "P31c", "lattice_lengths_A": [7.744, 7.744, 5.614], "face": "(10-10)", "cells_in_the_ending": 1, "outer_planes_before_relaxing": "Si, SiN at 0.7 Å, N₄ at 1.2 Å, Si at 1.7 Å (the cut goes through a plane of Si₂, and leaves it partly filled, with Si)", "on_the_relaxed_bare_face": "each element's outermost atom lies at a depth of 0.0 Å for Si and 0.1 Å for N", "hse06_gap_eV": 6.14, "r2scan_rvv10_gap_without_spin_orbit_coupling_eV": 5.31, "spin_orbit_coupling_included": false, "bare_ionisation_energy_eV": 6.66, "bare_electron_affinity_eV": 0.52}, "film": {"formula": "Pd4S", "space_group": "P-42_1c", "lattice_lengths_A": [5.136, 5.136, 5.599], "face": "(100)", "cells_in_the_ending": 1, "outer_planes_before_relaxing": "Pd, Pd₂ at 0.5 Å, Pd at 1.1 Å, S at 1.8 Å", "on_the_relaxed_bare_face": "each element's outermost atom lies at a depth of 0.0 Å for Pd and 1.3 Å for S", "note": "The lattice lengths are the unstrained crystal's, and the bare levels the strained film's.", "bare_work_function_eV": 4.93}, "fit": "3 cells of Pd₄S(100) on 2 of Si₃N₄(10-10), with [001] along [0001], in 86.9 Å² and 243 atoms; the film is strained by +0.5% and +0.3% in the plane and −0.2% along its normal", "values": {"electron_barrier_eV": 4.57, "hole_barrier_eV": 1.57, "work_of_separation_J_per_m2": 2.39, "shortest_distance_across_A": 2.0, "interface_dipole_eV": -0.16}, "standard_errors": {}, "definitions": {"electron_barrier_eV": "The substrate's conduction edge less the Fermi level.", "hole_barrier_eV": "The Fermi level less the substrate's valence edge.", "work_of_separation_J_per_m2": "The energy to part the interface into two relaxed slabs, with the film still strained.", "shortest_distance_across_A": "The shortest distance between an atom of the substrate and one of the film.", "interface_dipole_eV": "How far joining raises the film's levels against the substrate's, from where a common vacuum level puts them."}, "search": ["the learned potential PET-MAD, with D3's dispersion, relaxed 128 placings of 4 pairs of endings, and has a work of separation of 2.42 J/m² for this one", "Si₃N₄ ends, before relaxing and in one cell of its face, in Si, SiN at 0.7 Å, N₄ at 1.2 Å, Si at 1.7 Å (the cut goes through a plane of Si₂, and leaves it partly filled, with Si)", "Pd₄S ends, before relaxing and in one cell of its face, in Pd, Pd₂ at 0.5 Å, Pd at 1.1 Å, S at 1.8 Å"], "other_endings": ["in the same DFT with Si₃N₄ ending in N₂, Si₂N at 0.5 Å, Si at 1.1 Å, Si at 1.7 Å (the cut goes through a plane of N₄, and leaves it partly filled, with N₂), which ranks 0.29 J/m² behind: electron barrier 4.33 eV, hole barrier 1.81 eV, dipole −1.70 eV and work of separation 2.33 J/m², with a bare ionisation energy of 8.44 eV for Si₃N₄ and Pd–N nearest across (its joined cell's furthest atom, of Pd, moved 1.09 Å; less sure, for a rearranged bare slab)", "in the same DFT with Pd₄S ending in S, Pd at 0.8 Å, Pd₂ at 1.3 Å, Pd at 1.8 Å, which ranks 0.75 J/m² behind: electron barrier 4.83 eV, hole barrier 1.31 eV, dipole +0.06 eV and work of separation 1.62 J/m², with a bare work function of 5.41 eV for Pd₄S and Pd–N nearest across (its joined cell's furthest atom, of Pd, moved 1.85 Å; less sure, for states deep in a bare slab's gap, a rearranged joined cell, the start of a reaction or of mixing and a slab that may have changed form)"], "bonding": "shortest distance across 2.00 Å (Pd–N, the film's atom first); contacts within 1.17 times their covalent radii and 0.7 Å of both atoms' shortest: Pd–N 6.9 per nm² at 2.00–2.23 Å, Pd–Si 9.2 per nm² at 2.23–2.84 Å", "structure": {"cell_A": [[5.614, 0.0, 0.0], [0.0, 15.488, 0.0], [0.0, 0.0, 46.08]], "symbols": "Si Si N N N N N Si Si Si Si N N N N N N Si Si Si Si N N N N N Si Si Si Si N N N N N Si Si Si Si N N N N N N Si Si Si Si N N N N N Si Si Si Si N N N N N Si Si Si Si N N N N N N Si Si Si Si N N N N N Si Si Si Si N N N N N Si Si Si Si N N N N N N Si Si Si Si N N N N N Si Si Si Si N N N N N Si Si Si Si N N N N N N Si Si Si Si N N N N N Si Si Si Si N N N N N Si Si Si Si N N N N N N Si Si Si Si N N N N N Si Si S Pd Pd Pd Pd S Pd Pd Pd Pd S Pd Pd Pd Pd S Pd Pd Pd Pd S Pd Pd Pd Pd S Pd Pd Pd Pd S Pd Pd Pd Pd S Pd Pd Pd Pd S Pd Pd Pd Pd S Pd Pd Pd Pd S Pd Pd Pd Pd S Pd Pd Pd Pd S Pd Pd Pd Pd S Pd Pd Pd Pd S Pd Pd Pd Pd", "substrate_atoms": 168, "positions_from_the_learned_potential_A": [[5.57, 0.75, 6.88], [2.64, 2.34, 7.51], [1.6, 1.05, 7.03], [4.28, 1.63, 7.36], [2.19, 3.83, 7.16], [0.08, 6.88, 7.37], [2.95, 6.31, 7.73], [1.68, 7.31, 7.99], [4.45, 6.42, 8.49], [4.41, 1.58, 9.17], [2.66, 4.72, 8.48], [4.35, 4.86, 9.17], [2.89, 2.3, 9.32], [1.59, 7.73, 9.66], [4.46, 7.7, 9.67], [0.17, 2.43, 9.66], [1.47, 4.97, 9.79], [5.58, 4.11, 10.1], [1.6, 1.61, 10.19], [1.62, 6.41, 10.74], [4.44, 7.4, 11.34], [0.22, 6.51, 11.76], [3.02, 6.5, 11.74], [5.3, 3.87, 11.83], [1.53, 1.69, 11.91], [4.34, 1.16, 12.21], [5.61, 2.3, 12.48], [5.61, 5.22, 12.87], [2.81, 1.35, 13.03], [2.81, 6.17, 13.42], [1.53, 5.03, 13.69], [4.34, 5.56, 13.99], [2.49, 7.74, 14.07], [0.22, 2.66, 14.17], [3.02, 2.63, 14.19], [1.64, 3.56, 14.6], [4.45, 2.56, 15.18], [4.45, 5.5, 15.73], [2.81, 0.22, 15.75], [4.34, 1.03, 16.0], [3.02, 6.32, 16.28], [1.64, 3.87, 16.3], [4.45, 3.87, 16.3], [0.22, 6.32, 16.32], [1.53, 1.03, 16.61], [5.61, 0.22, 16.85], [1.64, 5.5, 16.88], [1.64, 2.56, 17.42], [4.45, 3.56, 18.0], [0.22, 2.63, 18.42], [3.02, 2.66, 18.44], [5.3, 0.0, 18.54], [1.53, 5.56, 18.61], [4.34, 5.03, 18.92], [5.61, 6.17, 19.19], [5.61, 1.35, 19.57], [2.81, 5.22, 19.74], [2.81, 2.3, 20.12], [1.53, 1.16, 20.39], [4.34, 1.69, 20.69], [2.49, 3.88, 20.78], [0.23, 6.52, 20.87], [3.03, 6.5, 20.88], [1.64, 7.42, 21.29], [4.45, 6.43, 21.88], [4.46, 1.64, 22.43], [2.83, 4.1, 22.47], [4.34, 4.92, 22.74], [3.03, 2.45, 22.97], [1.65, 15.48, 22.99], [4.48, 0.01, 22.99], [0.22, 2.5, 23.01], [1.58, 4.9, 23.36], [0.02, 4.14, 23.63], [1.62, 1.63, 23.51], [1.59, 6.44, 24.14], [4.48, 7.37, 24.65], [0.16, 6.43, 25.03], [2.89, 6.89, 25.19], [5.24, 3.8, 25.28], [1.54, 1.64, 25.24], [4.39, 1.15, 25.58], [0.06, 2.29, 25.93], [2.74, 0.72, 26.05], [5.57, 8.5, 6.88], [2.64, 10.08, 7.51], [1.6, 8.8, 7.03], [4.28, 9.38, 7.36], [2.19, 11.58, 7.16], [0.08, 14.63, 7.37], [2.95, 14.06, 7.73], [1.68, 15.06, 7.99], [4.45, 14.17, 8.49], [4.41, 9.33, 9.17], [2.66, 12.46, 8.48], [4.35, 12.6, 9.17], [2.89, 10.05, 9.32], [1.59, 15.47, 9.66], [4.46, 15.45, 9.67], [0.17, 10.17, 9.66], [1.47, 12.72, 9.79], [5.58, 11.85, 10.1], [1.6, 9.36, 10.19], [1.62, 14.16, 10.74], [4.44, 15.14, 11.34], [0.22, 14.25, 11.76], [3.02, 14.25, 11.74], [5.3, 11.62, 11.83], [1.53, 9.43, 11.91], [4.34, 8.9, 12.21], [5.61, 10.05, 12.48], [5.61, 12.97, 12.87], [2.81, 9.09, 13.03], [2.81, 13.92, 13.42], [1.53, 12.77, 13.69], [4.34, 13.3, 13.99], [2.49, 15.49, 14.07], [0.22, 10.41, 14.17], [3.02, 10.37, 14.19], [1.64, 11.3, 14.6], [4.45, 10.3, 15.18], [4.45, 13.24, 15.73], [2.81, 7.97, 15.75], [4.34, 8.77, 16.0], [3.02, 14.07, 16.28], [1.64, 11.62, 16.3], [4.45, 11.62, 16.3], [0.22, 14.07, 16.32], [1.53, 8.77, 16.61], [5.61, 7.97, 16.85], [1.64, 13.24, 16.88], [1.64, 10.3, 17.42], [4.45, 11.3, 18.0], [0.22, 10.37, 18.42], [3.02, 10.41, 18.44], [5.3, 7.74, 18.54], [1.53, 13.3, 18.61], [4.34, 12.77, 18.92], [5.61, 13.92, 19.19], [5.61, 9.09, 19.57], [2.81, 12.97, 19.74], [2.81, 10.05, 20.12], [1.53, 8.9, 20.39], [4.34, 9.44, 20.68], [2.49, 11.62, 20.78], [0.23, 14.27, 20.87], [3.04, 14.25, 20.88], [1.65, 15.17, 21.31], [4.46, 14.18, 21.89], [4.44, 9.4, 22.41], [2.82, 11.85, 22.48], [4.34, 12.68, 22.73], [3.02, 10.2, 22.98], [1.61, 7.75, 22.97], [4.44, 7.76, 22.97], [0.2, 10.25, 22.99], [1.58, 12.64, 23.4], [5.61, 11.89, 23.63], [1.6, 9.39, 23.5], [1.64, 14.19, 24.2], [4.53, 15.11, 24.68], [0.23, 14.2, 25.1], [2.96, 14.62, 25.26], [5.14, 11.54, 25.26], [1.49, 9.4, 25.24], [4.36, 8.82, 25.62], [5.58, 10.02, 25.88], [2.7, 8.48, 26.06], [2.12, 9.98, 39.2], [3.94, 8.83, 38.28], [1.16, 8.19, 38.1], [0.31, 10.77, 37.92], [3.1, 11.41, 37.67], [4.96, 12.55, 36.8], [2.67, 9.2, 35.95], [5.47, 9.3, 35.53], [1.17, 11.92, 35.37], [3.91, 11.66, 34.95], [1.81, 10.11, 34.09], [3.73, 8.75, 33.41], [0.93, 8.32, 32.98], [5.51, 10.91, 32.8], [2.77, 11.37, 32.41], [4.65, 12.78, 31.68], [2.9, 9.0, 30.83], [0.09, 9.32, 30.46], [0.89, 12.11, 30.34], [3.71, 11.87, 29.78], [2.01, 10.38, 29.21], [2.26, 8.27, 28.24], [5.13, 7.82, 27.85], [5.57, 10.61, 28.09], [3.03, 10.96, 27.24], [2.12, 4.81, 39.2], [3.94, 3.67, 38.28], [1.16, 3.03, 38.1], [0.31, 5.61, 37.92], [3.1, 6.25, 37.67], [4.96, 7.38, 36.8], [2.67, 4.03, 35.95], [5.47, 4.14, 35.53], [1.17, 6.75, 35.37], [3.91, 6.49, 34.95], [1.81, 4.95, 34.09], [3.73, 3.59, 33.41], [0.93, 3.16, 32.98], [5.51, 5.74, 32.8], [2.74, 6.23, 32.38], [4.65, 7.52, 31.53], [2.58, 3.88, 30.9], [5.37, 4.2, 30.44], [0.91, 6.68, 30.09], [3.75, 6.31, 29.67], [1.95, 4.89, 28.96], [3.67, 3.5, 28.19], [0.74, 3.03, 28.07], [5.38, 5.22, 26.69], [2.57, 5.88, 27.09], [2.12, 15.14, 39.2], [3.94, 13.99, 38.28], [1.16, 13.36, 38.1], [0.31, 0.44, 37.92], [3.1, 1.08, 37.67], [4.96, 2.22, 36.8], [2.67, 14.36, 35.95], [5.47, 14.46, 35.53], [1.17, 1.59, 35.37], [3.91, 1.33, 34.95], [1.81, 15.28, 34.09], [3.73, 13.92, 33.41], [0.93, 13.49, 32.98], [5.51, 0.58, 32.8], [2.74, 1.02, 32.47], [4.7, 2.44, 31.69], [2.29, 14.5, 30.57], [5.04, 14.54, 29.98], [0.88, 1.56, 30.42], [3.64, 1.44, 30.0], [1.17, 13.9, 28.51], [3.33, 13.7, 27.67], [0.17, 12.81, 26.71], [4.78, 0.74, 27.77], [1.93, 0.59, 28.16]], "relaxed_positions_A": [[5.57, 0.75, 6.88], [2.64, 2.34, 7.51], [1.6, 1.05, 7.03], [4.28, 1.63, 7.36], [2.19, 3.83, 7.16], [0.08, 6.88, 7.37], [2.95, 6.31, 7.73], [1.68, 7.31, 7.99], [4.45, 6.42, 8.49], [4.41, 1.58, 9.17], [2.66, 4.72, 8.48], [4.35, 4.86, 9.17], [2.89, 2.3, 9.32], [1.59, 7.73, 9.66], [4.46, 7.7, 9.67], [0.17, 2.43, 9.66], [1.47, 4.97, 9.79], [5.58, 4.11, 10.1], [1.6, 1.61, 10.19], [1.62, 6.41, 10.74], [4.44, 7.4, 11.34], [0.22, 6.51, 11.76], [3.02, 6.5, 11.74], [5.3, 3.87, 11.83], [1.53, 1.69, 11.91], [4.34, 1.16, 12.21], [5.61, 2.3, 12.48], [5.61, 5.22, 12.87], [2.81, 1.35, 13.03], [2.81, 6.17, 13.42], [1.53, 5.03, 13.69], [4.34, 5.56, 13.99], [2.49, 7.74, 14.07], [0.22, 2.66, 14.17], [3.02, 2.63, 14.19], [1.64, 3.56, 14.6], [4.45, 2.56, 15.18], [4.45, 5.5, 15.73], [2.81, 0.22, 15.75], [4.34, 1.03, 16.0], [3.02, 6.32, 16.28], [1.64, 3.87, 16.3], [4.45, 3.87, 16.3], [0.22, 6.32, 16.32], [1.53, 1.03, 16.61], [5.61, 0.22, 16.85], [1.64, 5.5, 16.88], [1.64, 2.56, 17.42], [4.45, 3.56, 18.0], [0.22, 2.63, 18.42], [3.02, 2.66, 18.44], [5.3, 0.0, 18.54], [1.53, 5.56, 18.61], [4.34, 5.03, 18.92], [5.61, 6.17, 19.19], [5.61, 1.35, 19.57], [2.81, 5.22, 19.74], [2.81, 2.3, 20.12], [1.53, 1.16, 20.39], [4.34, 1.68, 20.7], [2.5, 3.88, 20.78], [0.22, 6.52, 20.87], [3.03, 6.5, 20.89], [1.64, 7.42, 21.29], [4.45, 6.43, 21.88], [4.46, 1.64, 22.43], [2.83, 4.09, 22.47], [4.35, 4.92, 22.74], [3.03, 2.45, 22.97], [1.65, 15.47, 23.0], [4.49, 0.01, 23.01], [0.22, 2.5, 23.02], [1.58, 4.89, 23.36], [0.02, 4.14, 23.63], [1.62, 1.63, 23.52], [1.59, 6.43, 24.13], [4.48, 7.36, 24.65], [0.17, 6.41, 25.03], [2.89, 6.85, 25.21], [5.26, 3.8, 25.28], [1.55, 1.64, 25.26], [4.42, 1.14, 25.62], [0.09, 2.31, 25.96], [2.76, 0.73, 26.08], [5.57, 8.5, 6.88], [2.64, 10.08, 7.51], [1.6, 8.8, 7.03], [4.28, 9.38, 7.36], [2.19, 11.58, 7.16], [0.08, 14.63, 7.37], [2.95, 14.06, 7.73], [1.68, 15.06, 7.99], [4.45, 14.17, 8.49], [4.41, 9.33, 9.17], [2.66, 12.46, 8.48], [4.35, 12.6, 9.17], [2.89, 10.05, 9.32], [1.59, 15.47, 9.66], [4.46, 15.45, 9.67], [0.17, 10.17, 9.66], [1.47, 12.72, 9.79], [5.58, 11.85, 10.1], [1.6, 9.36, 10.19], [1.62, 14.16, 10.74], [4.44, 15.14, 11.34], [0.22, 14.25, 11.76], [3.02, 14.25, 11.74], [5.3, 11.62, 11.83], [1.53, 9.43, 11.91], [4.34, 8.9, 12.21], [5.61, 10.05, 12.48], [5.61, 12.97, 12.87], [2.81, 9.09, 13.03], [2.81, 13.92, 13.42], [1.53, 12.77, 13.69], [4.34, 13.3, 13.99], [2.49, 15.49, 14.07], [0.22, 10.41, 14.17], [3.02, 10.37, 14.19], [1.64, 11.3, 14.6], [4.45, 10.3, 15.18], [4.45, 13.24, 15.73], [2.81, 7.97, 15.75], [4.34, 8.77, 16.0], [3.02, 14.07, 16.28], [1.64, 11.62, 16.3], [4.45, 11.62, 16.3], [0.22, 14.07, 16.32], [1.53, 8.77, 16.61], [5.61, 7.97, 16.85], [1.64, 13.24, 16.88], [1.64, 10.3, 17.42], [4.45, 11.3, 18.0], [0.22, 10.37, 18.42], [3.02, 10.41, 18.44], [5.3, 7.74, 18.54], [1.53, 13.3, 18.61], [4.34, 12.77, 18.92], [5.61, 13.92, 19.19], [5.61, 9.09, 19.57], [2.81, 12.97, 19.74], [2.81, 10.05, 20.12], [1.53, 8.9, 20.39], [4.34, 9.44, 20.69], [2.5, 11.62, 20.79], [0.22, 14.26, 20.88], [3.03, 14.24, 20.9], [1.64, 15.16, 21.31], [4.45, 14.18, 21.9], [4.44, 9.4, 22.43], [2.81, 11.85, 22.49], [4.33, 12.68, 22.76], [3.01, 10.2, 22.99], [1.61, 7.74, 22.98], [4.44, 7.76, 22.98], [0.19, 10.25, 23.03], [1.57, 12.63, 23.43], [5.59, 11.89, 23.67], [1.59, 9.38, 23.52], [1.65, 14.19, 24.21], [4.55, 15.11, 24.71], [0.24, 14.18, 25.14], [2.97, 14.63, 25.26], [5.14, 11.52, 25.32], [1.5, 9.37, 25.27], [4.37, 8.79, 25.64], [5.6, 9.98, 25.93], [2.71, 8.44, 26.08], [2.07, 10.01, 39.21], [3.9, 8.87, 38.29], [1.11, 8.23, 38.11], [0.26, 10.81, 37.93], [3.05, 11.45, 37.68], [4.92, 12.58, 36.81], [2.63, 9.23, 35.96], [5.43, 9.34, 35.54], [1.12, 11.96, 35.38], [3.86, 11.69, 34.96], [1.76, 10.15, 34.1], [3.69, 8.79, 33.42], [0.88, 8.36, 32.99], [5.47, 10.94, 32.81], [2.72, 11.41, 32.41], [4.66, 12.81, 31.7], [2.63, 9.1, 30.84], [-0.19, 9.37, 30.53], [0.94, 12.06, 30.31], [3.77, 11.89, 29.79], [2.2, 10.45, 28.96], [2.27, 8.26, 28.26], [5.13, 7.83, 27.91], [5.67, 10.57, 28.16], [3.31, 11.18, 27.09], [2.07, 4.85, 39.21], [3.9, 3.71, 38.29], [1.11, 3.07, 38.11], [0.26, 5.64, 37.93], [3.05, 6.28, 37.68], [4.92, 7.42, 36.81], [2.63, 4.07, 35.96], [5.43, 4.17, 35.54], [1.12, 6.79, 35.38], [3.86, 6.53, 34.96], [1.76, 4.99, 34.1], [3.69, 3.63, 33.42], [0.88, 3.2, 32.99], [5.47, 5.78, 32.81], [2.66, 6.25, 32.38], [4.52, 7.54, 31.58], [2.57, 3.88, 30.89], [5.38, 4.23, 30.46], [0.85, 6.77, 30.15], [3.7, 6.34, 29.71], [1.86, 4.94, 29.02], [3.69, 3.58, 28.25], [0.77, 3.04, 28.12], [5.39, 5.22, 26.69], [2.51, 5.87, 27.1], [2.07, 15.18, 39.21], [3.9, 14.03, 38.29], [1.11, 13.39, 38.11], [0.26, 0.48, 37.93], [3.05, 1.12, 37.68], [4.92, 2.26, 36.81], [2.63, 14.4, 35.96], [5.43, 14.5, 35.54], [1.12, 1.63, 35.38], [3.86, 1.37, 34.96], [1.76, 15.31, 34.1], [3.69, 13.95, 33.42], [0.88, 13.52, 32.99], [5.47, 0.62, 32.81], [2.69, 1.08, 32.5], [4.63, 2.46, 31.71], [2.33, 14.47, 30.63], [5.1, 14.52, 30.03], [0.85, 1.57, 30.45], [3.61, 1.42, 30.03], [1.22, 13.89, 28.55], [3.38, 13.82, 27.76], [0.24, 12.8, 26.76], [4.74, 0.83, 27.8], [1.87, 0.59, 28.19]], "largest_force_eV_per_A": 0.078}, "notes_on_the_results": {"warnings": ["Alone, the slab of Si₃N₄ has states deep in its gap, as a face that isn't fully reconstructed does. Its bare levels, the dipole and the work may therefore be far from a real surface's, and so may the line-up where the crystals hardly bond.", "The joined cell has rearranged, moving an atom of S in Pd₄S by 1.6 Å, and another search could end elsewhere.", "In the joined cell, through much of the slab of Pd₄S, some distances between neighbours have changed by about 0.4 Å beyond any strain, so it may no longer have the structure that is named."]}, "run_times": ["structure search with the learned potential PET-MAD and D3 (243 atoms): 1,715 s on 16 vCPUs (AMD EPYC).", "r²SCAN+rVV10 potentials and edges of a bulk crystal in our DFT code (28 atoms): 8 s on 16 vCPUs (AMD EPYC).", "HSE06 band edges of a bulk crystal in our DFT code (28 atoms): 12 s on 16 vCPUs (AMD EPYC).", "r²SCAN+rVV10 relaxation of a slab in our DFT code, 7 runs (75 to 243 atoms): 195 to 4,445 s each on 16 vCPUs (Intel Xeon).", "r²SCAN+rVV10 single point of a slab in our DFT code, 7 runs (75 to 243 atoms): 146 to 2,009 s each on 16 vCPUs (Intel Xeon)."]}